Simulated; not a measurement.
{"property": "nucleation of a metal on a surface: a small cluster, flat against heaped", "metal": "Bi", "atoms": 3, "substrate": "monolayer MoSe₂", "series": ["Bi clusters on monolayer MoSe₂, by the number of atoms", "Clusters of 3 atoms on monolayer MoSe₂, by the metal", "Clusters of 3 Bi atoms, by the substrate"], "slab": "It's one free-standing layer. Its cell has 48 atoms.", "method": "Plane-wave PAW DFT, with a dipole correction, a 2×2 k-mesh and 0.03 eV of Gaussian smearing, from which the energies are extrapolated to none. r²SCAN+rVV10 (cutoff 450 eV) chose the structures. PBEsol (420 eV) and rev-vdW-DF2 (420 eV) relaxed those again wherever they give a value, with no wider search. Each of these has its own lattice constant. In the DFT code each final energy had a search for lower electronic states with collinear spins, which doesn't try every magnetic order. There is no spin–orbit, zero-point or thermal term, and no vibrations were calculated. The free atom is in each method's lowest state, which needn't be the real atom's.", "search": "The learned potentials PET-MAD-S v1.6.0 and PET-OMat-S v1.0.0 (with D3) and a third one relaxed 370 random, grown and altered starts, and any that split or came within 4.3 Å of its periodic image was dropped. r²SCAN+rVV10 at 450 eV on a 1×1 k-mesh shifted off Γ began to relax 12 of their low structures, and went on with 8, of which 4 had the full settings. A potential also chose some of the relaxations' steps, but every structure here ends on DFT's own forces (at most 0.06 eV/Å, or 0.08 in the other relaxed methods).", "definitions": "A cluster is heaped if an atom sits on top of others, or stands over 1.2 Å above one and clearly further from the slab, so an upright one counts. Any other is called flat, and can be tilted, puckered or even three-dimensional. Either may be a saddle. One under which a bond of the slab has parted counts apart, as reacted. Reactions, alloying and defects weren't searched for. But for their difference, the energies are of the lower of flat and heaped, and a positive binding is a gain.", "known_errors": "This method missed our own marks against measurements. In r²SCAN+rVV10, dimers' binding on metals had a median error of 47% (0.09 eV; always guessing the measured median gives 34%), too strong in 6 of 14, with the right sign in 10 of 11 changes over 0.1 eV. Lone atoms' binding, nearly all on metals, had a median error of 26% (0.53 eV; always guessing the measured median gives 15%), too strong in 21 of 26, with the right sign in 48 of 62 changes over 0.1 eV. Whether the flat cluster of six is the lower gave the observed wetting in 50 of 59 pairs, and wrongly said 'wets' in 9 and 'does not wet' in 0, while guessing that metals alone are wetted gets 50. No nitride, silica or passivated face was among these. A search of twice the effort from another seed, on 25 random pairs of this sort, ended over 0.1 eV lower for 8 of 129 structures and as much higher for 1 (by at most 1.2 eV, or 11% of that one's binding against free atoms). It found 6 forms that the first hadn't, and missed 3. With a denser mesh (and a metal one layer thicker) or a wider sheet, the binding per atom of 12 clusters of four against free atoms moved by at most 0.09 eV (2%). Heaped less flat moved by at most 0.11 eV (10% of its mean size), but for one case whose new search missed the lowest heap, by 2.0 eV.", "energies_eV": {"heaped less flat, for the whole cluster (positive if flat is lower)": {"r²SCAN+rVV10": 1.03, "PBEsol": 1.26, "rev-vdW-DF2": 1.21}, "binding per atom, against lone adatoms": {"r²SCAN+rVV10": 1.39, "PBEsol": 1.68, "rev-vdW-DF2": 1.59}, "binding of the last atom, against a lone adatom": {"r²SCAN+rVV10": 2.15, "PBEsol": 2.41, "rev-vdW-DF2": 2.21}, "binding per atom, against free atoms": {"r²SCAN+rVV10": 1.72, "PBEsol": 2.03, "rev-vdW-DF2": 2.0}}, "agreement_on_the_sign": {"heaped less flat, for the whole cluster (positive if flat is lower)": "all 3 methods agree", "binding per atom, against lone adatoms": "all 3 methods agree"}, "structures_in_r²SCAN+rVV10": {"surface_cell_ang": [[13.22, 0.0], [6.61, 11.44]], "flat": {"shape": "planar", "raised_atoms": 0, "distances_between_neighbours_ang": [2.87, 2.88, 3.0], "each_atom's_nearest_in_the_slab_ang": ["Se 3.61", "Se 3.63", "Se 3.45"], "heights_over_the_clean_slab's_highest_atom_but_H_ang": [3.33, 3.2, 3.38], "largest_move_of_a_slab_atom_but_H_ang": 0.01, "bader_charge_e": 0.22, "atoms'_Hirshfeld_moments_muB": [0.6, 0.5, -0.3], "moment_of_the_cell_muB": 1.0, "highest_filled_and_lowest_empty_level_on_the_mesh_from_the_vacuum_eV": [-4.53, -3.78], "binding_within_the_cluster_lifted_off_and_frozen_eV": 4.39, "binding_of_that_frozen_cluster_to_the_slab_eV": 0.76, "distance_to_its_periodic_image_ang": 10.6, "atoms_from_its_middle_ang": ["Bi -1.70 -0.15 0.03", "Bi 0.79 1.50 -0.10", "Bi 0.91 -1.36 0.08"], "nearest_slab_atoms_ang": ["Se 0.87 -1.99 -3.31", "Se -0.79 0.88 -3.31", "Se 2.53 0.88 -3.30", "Se -2.44 -1.98 -3.31", "Se 0.87 3.74 -3.30"]}, "heaped": {"shape": "planar", "raised_atoms": 1, "distances_between_neighbours_ang": [2.86, 2.87], "each_atom's_nearest_in_the_slab_ang": ["Se 3.51", "Se 5.10", "Se 3.57"], "heights_over_the_clean_slab's_highest_atom_but_H_ang": [3.1, 4.86, 3.06], "largest_move_of_a_slab_atom_but_H_ang": 0.01, "bader_charge_e": 0.18, "atoms'_Hirshfeld_moments_muB": [1.5, -0.5, 1.5], "moment_of_the_cell_muB": 3.0, "highest_filled_and_lowest_empty_level_on_the_mesh_from_the_vacuum_eV": [-4.83, -3.86], "binding_within_the_cluster_lifted_off_and_frozen_eV": 3.45, "binding_of_that_frozen_cluster_to_the_slab_eV": 0.67, "distance_to_its_periodic_image_ang": 8.8, "atoms_from_its_middle_ang": ["Bi -1.40 1.75 -0.58", "Bi -0.02 -0.02 1.19", "Bi 1.42 -1.72 -0.61"], "nearest_slab_atoms_ang": ["Se -1.77 0.12 -3.67", "Se -0.12 -2.74 -3.67", "Se 1.54 0.13 -3.66", "Se -0.11 3.00 -3.67", "Se 3.20 -2.74 -3.67", "Se -3.42 2.99 -3.66"]}}, "lone_adatom": {"binding_against_the_free_atom_eV": {"r²SCAN+rVV10": 0.33, "PBEsol": 0.35, "rev-vdW-DF2": 0.41}, "in_r²SCAN+rVV10": {"each_atom's_nearest_in_the_slab_ang": ["Se 3.54"], "heights_over_the_clean_slab's_highest_atom_but_H_ang": [2.98], "largest_move_of_a_slab_atom_but_H_ang": 0.01, "bader_charge_e": 0.12, "atoms'_Hirshfeld_moments_muB": [2.5], "moment_of_the_cell_muB": 3.0, "highest_filled_and_lowest_empty_level_on_the_mesh_from_the_vacuum_eV": [-5.11, -3.81]}}, "free_atom's_unpaired_electrons": {"r²SCAN+rVV10": 3.0, "PBEsol": 3.0, "rev-vdW-DF2": 3.0, "HSE06+D3(BJ)": 3.0}, "clean_slab_in_r²SCAN+rVV10": {"band_edges_from_the_vacuum_on_a_3x3_mesh_through_Gamma_eV": [-5.58, -4.01]}, "other_runs": "Those of the lone adatom, the clean slab and the other references are in this pair's record of two atoms, and each smaller cluster's in its own.", "run_times": ["relaxations with a learned potential, and not DFT, 3 runs (51 atoms): 1 to 12 s each on one shared H100.", "search for a cluster's structures on the learned potential PET-MAD-S v1.6.0 (51 atoms): 171 s on 8 vCPUs (AMD EPYC).", "search for a cluster's structures on the learned potential PET-OMat-S v1.0.0 (51 atoms): 141 s on 8 vCPUs (Intel Xeon).", "r²SCAN+rVV10 points of a first look at a cluster, in the DFT code, 5 runs (51 atoms): 11 to 13 s each on one H100.", "r²SCAN+rVV10 points of a first look at a cluster (first steps chosen on PET-MAD-S v1.6.0, corrected to them), in the DFT code, 3 runs (51 atoms): 19 to 20 s each on one H100.", "r²SCAN+rVV10 points of a first look at a cluster (first steps chosen on PET-OMat-S v1.0.0, corrected to them), in the DFT code, 4 runs (51 atoms): 16 to 18 s each on one H100.", "r²SCAN+rVV10 points that relax a cluster (first steps chosen on PET-MAD-S v1.6.0, corrected to them), in the DFT code, 2 runs (51 atoms): 18 to 28 s each on one H100.", "r²SCAN+rVV10 points that relax a cluster (first steps chosen on PET-OMat-S v1.0.0, corrected to them), in the DFT code (51 atoms): 26 s on one H100.", "r²SCAN+rVV10 points that relax a cluster, in the DFT code, 4 runs (51 atoms): 13 to 21 s each on one H100.", "r²SCAN+rVV10 points that relax a cluster, with the search for lower states (first steps chosen on PET-MAD-S v1.6.0, corrected to them), in the DFT code, 2 runs (51 atoms): 32 to 33 s each on one H100.", "r²SCAN+rVV10 points that relax a cluster, with the search for lower states, in the DFT code, 2 runs (51 atoms): 21 to 29 s each on one H100.", "PBEsol points that relax a cluster, with the search for lower states (first steps chosen on PET-MAD-S v1.6.0, corrected to them), in the DFT code (51 atoms): 28 s on one H100.", "rev-vdW-DF2 points that relax a cluster, with the search for lower states (first steps chosen on PET-MAD-S v1.6.0, corrected to them), in the DFT code (51 atoms): 27 s on one H100.", "r²SCAN+rVV10 single points of a cluster lifted off its slab, with the search for lower states, in the DFT code, 2 runs (3 atoms): 9 to 10 s each on one H100.", "PBEsol points that relax a cluster, with the search for lower states, in the DFT code (51 atoms): 23 s on one H100.", "rev-vdW-DF2 points that relax a cluster, with the search for lower states, in the DFT code (51 atoms): 22 s on one H100."]}